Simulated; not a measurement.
{"series": "Adsorption of AcOH on wurtzite ZnO(10-10)", "what_changes": "how the surface is ended", "about": "These values are gathered from the members' own records, and the series may have further members that aren't given here. A pair of members is compared in the methods that have both. The methods disagree on it if two put it in opposite orders, each by more than any stated margin, and it's otherwise too close to tell if one is within that margin. Signs are counted likewise. A percentage is null where the mean size is within the margin. Agreement between methods doesn't show that they're right.", "quantities": [{"quantity": "adsorption energy, in eV", "methods_and_checks": ["Plane-wave PAW DFT, with one adsorbate in a periodic slab's cell. A learned potential proposed the poses, r²SCAN+rVV10 relaxed the best, and the other functionals took its lowest structure, which they relaxed again on metals and left as it was elsewhere, so another form may be lower in them. Each value is for the lowest structure found in which the adsorbate stays whole, counted from the clean slab and the free adsorbate, and is negative for binding. A member that reacted in every start, or in effect in its lowest structure, is missing. Reactions weren't searched for and no barrier was calculated, so a member with no remark on a lower product may be only metastable too. Members can also differ in their cell, as each one's coverage shows, and unlike surfaces in their slab's thickness and in how fully they're ended."], "members": [{"member": "bare wurtzite ZnO(10-10)", "note": "0.7 per nm²; O bonded to the surface's Zn at 1.90 Å, hydrogen-bonded; the search also met a lower product of a reaction, at -2.39 eV in r²SCAN+rVV10", "r²SCAN+rVV10": -0.93, "rev-vdW-DF2": -0.67, "RPBE-D3": -0.6, "HSE06-D3": -0.9, "ωB97M-V": -0.97}, {"member": "fluorinated wurtzite ZnO(10-10), with 11.9 F per nm²", "note": "0.7 per nm²; O bonded to the surface's Zn at 2.12 Å, hydrogen-bonded, reaching below the outermost atoms; counted from a metastable form of the clean slab; its class is unchecked against measurements", "r²SCAN+rVV10": -1.43, "rev-vdW-DF2": -1.05, "RPBE-D3": -0.85, "HSE06-D3": -1.16, "ωB97M-V": -1.28}, {"member": "hydroxylated wurtzite ZnO(10-10), with 3.0 terminal OH, 3.0 bridging OH and 3.0 H₂O per nm²", "note": "0.7 per nm²; hydrogen-bonded; the search also met a lower product of a reaction, at -1.19 eV in r²SCAN+rVV10; its class is unchecked against measurements", "r²SCAN+rVV10": -0.89, "rev-vdW-DF2": -0.77, "RPBE-D3": -0.7, "HSE06-D3": -0.87, "ωB97M-V": -0.8}], "agreement": {"margin": 0.05, "all methods": {"on_each_member's_sign": {"agree": 3, "disagree": 0}, "on_each_pair's_order": {"agree": 2, "disagree": 1}}, "rev-vdW-DF2 against r²SCAN+rVV10": {"on_each_member's_sign": {"agree": 3, "disagree": 0}, "on_each_pair's_order": {"agree": 2, "disagree": 0, "too_close_to_tell": 1}, "mean_difference": 0.253, "mean_absolute_difference_as_percent_of_the_mean_size": 23.4, "mean_absolute_difference_in_changes_between_members_as_percent_of_their_mean_size": 48.1}, "RPBE-D3 against r²SCAN+rVV10": {"on_each_member's_sign": {"agree": 3, "disagree": 0}, "on_each_pair's_order": {"agree": 2, "disagree": 0, "too_close_to_tell": 1}, "mean_difference": 0.367, "mean_absolute_difference_as_percent_of_the_mean_size": 33.8, "mean_absolute_difference_in_changes_between_members_as_percent_of_their_mean_size": 72.2}, "HSE06-D3 against r²SCAN+rVV10": {"on_each_member's_sign": {"agree": 3, "disagree": 0}, "on_each_pair's_order": {"agree": 2, "disagree": 0, "too_close_to_tell": 1}, "mean_difference": 0.107, "mean_absolute_difference_as_percent_of_the_mean_size": 9.8, "mean_absolute_difference_in_changes_between_members_as_percent_of_their_mean_size": 46.3}, "ωB97M-V against r²SCAN+rVV10": {"on_each_member's_sign": {"agree": 3, "disagree": 0}, "on_each_pair's_order": {"agree": 2, "disagree": 0, "too_close_to_tell": 1}, "mean_difference": 0.0667, "mean_absolute_difference_as_percent_of_the_mean_size": 8.6, "mean_absolute_difference_in_changes_between_members_as_percent_of_their_mean_size": 35.2}}}]}